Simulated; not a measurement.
{"property": "segregation of a dopant, solute or vacancy to a planar fault", "host": "AlN", "host_structure": "wurtzite", "fault": "prismatic stacking fault on (1 1 -2 0), with a shift of 1/2[1 -1 0 1]", "guest": "interstitial He, neutral", "series": ["Interstitials at the prismatic stacking fault on (1 1 -2 0), with a shift of 1/2[1 -1 0 1] in wurtzite AlN"], "definition": "A segregation energy is that of the cell with the guest at a site, less that with it at the reference, 10.2 Å from the fault's middle. A negative one means that the fault binds the guest. The record is for this charge alone, which needn't be the stable one.", "method": "r²SCAN, with plane waves and PAW, in a fixed periodic cell of 240 sites, in which the faults lie 23 Å apart and the guest 10.0 Å from its images. The learned potential PET-MAD, which knows no charge, relaxed 51 starts, in the empty spheres and bonds near the fault and far from it. r²SCAN relaxed every atom from 7 starts, among them the potential's lowest forms, shaken and without symmetry. The plane waves faded out smoothly about a cutoff of 510 eV, with Gaussian smearing of 0.01 eV, and energies are taken to zero width. The k-mesh was 2×2×1, shifted off Γ. The DFT code's search for lower electronic states ran on each final structure, and included magnetic ones. HSE06 and PBEsol repeated the main sites as single points on r²SCAN's structures, at 480 and 480 eV. The structures were scaled by 1.002 for PBEsol, which brings the pure host to that functional's own volume. There is no spin–orbit coupling, and no vibration or temperature. Neighbours are listed out to 2.30 Å, or to 1.22 times the nearest one's distance if that is more.", "known_errors": "No segregation energy has been checked against a measurement. Wider or longer cells moved ten guests' energies by 0.003 eV (3%) on average, and at most by 0.019. A search with about three times the starts, and harder shakes, changed one of 32 cases drawn at random by over 0.01 eV: an interstitial H, by 0.08. None of those guests had a lone pair.", "segregation_energy_on_the_lowest_site_found_in_the_fault's_own_layers_eV": {"r2SCAN": -1.083, "HSE06": -1.067, "PBEsol": -0.999}, "agreement": "The methods agree on the sign. They span 0.084, or 8% of their mean size.", "sites": [{"height_ang": 0.0, "segregation_energy_eV": {"r2SCAN": -1.083, "HSE06": -1.067, "PBEsol": -0.999}, "r2SCAN": {"neighbours_ang": "2 Al at 2.198, 2 N at 2.321, 2 N at 2.405, 2 Al at 2.677", "bader_charge_e": -0.07, "gap_on_a_mesh_that_misses_the_band_edges_eV": 5.25}}, {"height_ang": -3.98, "segregation_energy_eV": {"r2SCAN": 0.002}, "r2SCAN": {"neighbours_ang": "1 Al at 1.985, 1 Al at 1.994, 1 Al at 2.001, 2 N at 2.140, 1 N at 2.144, 1 N at 2.260, 2 N at 2.269", "bader_charge_e": -0.11, "gap_on_a_mesh_that_misses_the_band_edges_eV": 5.22}}, {"height_ang": 10.19, "role": "the reference", "stands_at_eV": 0.0, "r2SCAN": {"neighbours_ang": "3 Al at 1.994, 3 N at 2.144, 3 N at 2.267", "bader_charge_e": -0.11, "gap_on_a_mesh_that_misses_the_band_edges_eV": 5.21}}, {"height_ang": 11.75, "segregation_energy_eV": {"r2SCAN": 0.0}, "r2SCAN": {"neighbours_ang": "3 Al at 1.995, 3 N at 2.144, 3 N at 2.267", "bader_charge_e": -0.11, "gap_on_a_mesh_that_misses_the_band_edges_eV": 5.21}}], "relaxation_volume_at_the_reference_from_the_cell's_pressure_r2SCAN_ang3": 3.2, "clean_fault_r2SCAN": {"energy_mJ_per_m2": 1136, "expansion_along_the_normal_ang": 0.19, "volume_for_each_site_ang3": 10.49}, "perfect_crystal_r2SCAN": {"space_group": "P6_3mc (186)", "unstrained_cell_to_which_the_indices_refer": {"a_ang": 3.107, "b_ang": 3.107, "c_ang": 4.979, "alpha": 90.0, "beta": 90.0, "gamma": 120.0}, "bulk_modulus_at_fixed_shape_and_sites_GPa": 211, "unstrained_gap_eV": 4.91}, "structures_r2SCAN": {"about": "The atoms are those nearest the guest, in Å from it, with z along the fault's normal.", "cell_ang": [[9.958, 0.0, 0.0], [0.0, 10.763, 0.0], [-2.489, 0.0, 23.493]], "at_a_height_of_0.0_ang": ["He 0.000 0.000 0.000", "Al 0.746 -1.856 -0.913", "Al 0.746 1.856 0.912", "N -1.163 -1.788 -0.916", "N -1.163 1.788 0.916", "N 1.343 1.778 -0.906", "N 1.343 -1.778 0.906", "Al 0.744 0.888 -2.414", "Al 0.744 -0.888 2.413", "Al -1.754 1.833 -0.898", "Al -1.754 -1.832 0.897", "N -1.154 -0.904 2.405", "N -1.154 0.904 -2.405", "N 1.328 0.907 2.410", "N 1.328 -0.907 -2.411", "Al -1.753 0.885 2.413", "Al -1.752 -0.886 -2.414"], "at_the_reference": ["He 0.000 0.000 0.000", "Al 0.791 0.915 -1.586", "Al 0.791 -1.831 0.000", "Al 0.791 0.915 1.586", "N -1.136 -1.817 0.000", "N -1.136 0.909 -1.575", "N -1.136 0.909 1.575", "N 1.372 1.804 0.000", "N 1.371 -0.904 -1.565", "N 1.371 -0.903 1.565", "Al -1.727 1.805 0.000", "Al -1.726 -0.903 -1.565", "Al -1.726 -0.903 1.565"]}, "run_times": ["r²SCAN relaxation of the perfect crystal, in the DFT code (4 atoms): 10 s on 8 vCPUs (AMD EPYC).", "a search of a boundary's structures on the learned potential PET-MAD (60 atoms): 63 s on 16 vCPUs (AMD EPYC).", "r²SCAN relaxation of a fault, with single points of it and of the perfect crystal, in the DFT code (60 atoms): 410 s on 16 vCPUs (AMD EPYC).", "a search of a guest's sites and forms on the learned potential PET-MAD (240 atoms): 394 s on 16 vCPUs (AMD EPYC).", "r²SCAN runs of the wide cell without a guest, in the DFT code, 2 runs (240 atoms): 14 to 88 s each on 16 vCPUs (AMD EPYC).", "r²SCAN relaxation and single point of a guest at one site, in the DFT code, 7 runs (241 atoms): 146 to 347 s each on 16 vCPUs (AMD EPYC, AMD EPYC 9R45, Intel Xeon).", "HSE06 single points on r²SCAN's structures, in the DFT code (241 atoms): 41 s on one H100.", "PBEsol search for the perfect crystal's volume, in the DFT code (4 atoms): 4 s on 8 vCPUs (AMD EPYC).", "PBEsol single points on r²SCAN's structures, in the DFT code, 2 runs (241 atoms): 121 to 138 s each on 16 vCPUs (Intel Xeon, Intel Xeon 6975P-C)."]}